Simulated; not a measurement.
{"formula": "Y5Ga6", "space_group": "Cmmm", "property": "Bader charges", "method": {"name": "r²SCAN, with Bader's analysis of the density", "program": "our DFT code", "known_error": "In our tests on over 100 crystals, our DFT code's and VASP's mean charges of an element differed by 0.01 e in the median, and by about 0.3 e at most, in perchlorates, where our DFT code's match a calculation with all the electrons."}, "notes": ["Sites are numbered by element in the order of the structure's list, and are given only where an element's atoms differ by 0.05 e or more.", "A Bader charge is not an oxidation state: in a salt it's usually smaller, and in an alloy it also counts how the atoms share the space.", "Our own script averages the atoms' charges, and gives any maximum of the density on a bond between two like atoms of a non-metal or metalloid to those atoms.", "Electrons between the atoms, as in an electride, count as an atom's unless the density has a maximum there."], "caution": "The crystal's structure or ground state is in some doubt; see the notes after the results.", "values": {"mean_charges_e": {"Y": 1.58, "Ga": -1.32}, "charges_of_unlike_sites_e": {"Y1": 1.66, "Y2": 1.56, "Y3": 1.56, "Ga1": -1.57, "Ga2": -1.41, "Ga3": -0.97}, "mean_basin_volumes_Å3": {"Y": 17.9, "Ga": 27.5}}, "structure": {"cell": {"a": 4.097, "b": 29.057, "c": 4.269}, "sites": [["Y", "2a", 0, 0, 0], ["Y", "4i", 0, 0.3843, 0], ["Y", "4j", 0, 0.1977, 0.5], ["Ga", "4i", 0, 0.2774, 0], ["Ga", "4j", 0, 0.0903, 0.5], ["Ga", "4j", 0, 0.4585, 0.5]], "relaxed_in": "r²SCAN", "starting_structure": "a guess, made by putting other elements into another crystal's structure, and relaxing or resizing it with learned potentials"}, "ground_state": {"method": "r²SCAN", "program": "our DFT code", "energy_above_hull_meV_per_atom": 2, "magnetic_order": "ferromagnetic", "kind_of_order_is_decided_in_this_method": false}, "notes_on_the_results": {"notes": ["The remaining notes are on the crystal's structure and ground state.", "The magnetic order is undecided, since a rougher run with opposed spins, which are slight within the atomic spheres, ended near or below parallel spins and wasn't followed up. DFT often gives a metal weak moments that the real one lacks, so this one's may not be real."]}, "run_times": {"this_property": ["Our DFT code, r²SCAN single point with Bader charges (11 atoms, 480 k-points, spin-polarised): 44 s on 16 vCPUs (AMD EPYC)."]}}